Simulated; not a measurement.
{"formula": "BaSrTi2O6", "space_group": "Fm-3m", "property": "relaxed structure and ground state", "method": {"name": "PBE", "program": "dft", "in_general": "The crystal is relaxed with density functional theory in a plane-wave PAW code, using PBE, a GGA functional, with spin. DFT starts from a learned potential's guess (PET-MAD or PET-OMat) where that lies near the starting structure, and from the starting structure too where the guess goes far. A few collinear magnetic orders are tried wherever a moment survives, and the relaxation keeps the starting symmetry unless such an order lowers it. All this is at 0 K, for perfectly ordered crystals, without zero-point energy, spin–orbit coupling, a Hubbard U or long-range dispersion forces.", "caveats": ["The real crystal has Ba and Sr at random. This is an ordered cubic model of it, in which they alternate."]}, "structure": {"cell": {"a": 7.959}, "sites": [["Ba", "4a", 0, 0, 0], ["Sr", "4b", 0.5, 0.5, 0.5], ["Ti", "8c", 0.25, 0.25, 0.25], ["O", "24d", 0, 0.25, 0.25]], "relaxed_in": "PBE", "starting_structure": "a guess, made by putting Sr on some of the Ba sites of a supercell of BaTiO3", "before_relaxation": {"space_group": "Fm-3m", "cell": {"a": 7.899}, "sites": [["Ba", "4a", 0, 0, 0], ["Sr", "4b", 0.5, 0.5, 0.5], ["Ti", "8c", 0.25, 0.25, 0.25], ["O", "24d", 0, 0.25, 0.25]]}}, "values": {"volume_Å3_per_atom": 12.61, "density_g_per_cm3": 5.49, "formation_energy_eV_per_atom": -3.108, "band_gap_eV": 1.81, "least_direct_gap_eV": 1.81, "magnetic_order": "none"}, "notes_on_the_results": {"notes": ["Relaxed BaSrTi₂O₆: space group Fm-3m, 10 atoms in the primitive cell, 12.61 Å³ per atom, 5.49 g/cm³", "Neighbours: Ba has 12 O at 2.81 Å [BaO₁₂ cuboctahedron]. Sr has 12 O at 2.81 Å [SrO₁₂ cuboctahedron]. Ti has 6 O at 1.99 Å [TiO₆ octahedron]. O has 2 Ti at 1.99 Å (180° apart), 2 Ba at 2.81 Å and 2 Sr at 2.81 Å. The shortest Ba–Ti distance is 3.45 Å, Sr–Ti 3.45 Å, Ba–Sr 3.98 Å and Ti–Ti 3.98 Å.", "Formation energy: −3.108 eV per atom, from bcc Ba (space group Im-3m), fcc Sr (space group Fm-3m), hcp Ti (space group P6_3/mmc) and O₂ molecules.", "Magnetism: no moments survive from a start with parallel spins.", "Band gap (PBE): 1.81 eV, direct, at Γ."]}, "run_times": {"this_calculation": ["The learned potential PET-MAD, first guess at the structure, which DFT may not use (10 atoms): 14 s on 4 vCPUs (AMD EPYC).", "PBE single point, 2 runs (10 atoms): 5 s (4×4×4 k-mesh, spin-polarised) and 5 s (7×7×7 k-mesh) on 4 vCPUs (Intel Xeon).", "PBE relaxation (10 atoms, 4×4×4 k-mesh, 5 steps): 6 s on 4 vCPUs (Intel Xeon).", "PBE single point with band energies, 2 runs (10 atoms, 4×4×4 k-mesh): 4 s (bands at 2 k-points) and 6 s (bands at 32 k-points) on 4 vCPUs (Intel Xeon).", "Together these used 2.7 vCPU-minutes."]}}